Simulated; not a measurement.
{"material": "R-3 CaPtF₆(01-12) on P6₃/mmc MoSe₂(0001)", "family": "junctions of semiconductors and insulators", "design": {"substrate": "MoSe2", "film": "CaPtF6", "fit": 1}, "method": "One abrupt interface between two stoichiometric slabs in vacuum, at 0 K, with the film strained to the substrate. Indices are on the axes of each space group's standard setting. Each crystal was relaxed beforehand in r²SCAN+rVV10 in VASP. The learned potential PET-MAD ranked its faces and endings, and with D3 chose the arrangement, and but for magnetic metals and some other magnets set the film's thinning and inner displacements and each slab's far face, which DFT holds as they are. r²SCAN+rVV10 in our DFT code (PAW, 480 eV, dipole correction) relaxed up to 6 Å on each side of the interface, and the same atoms of each slab alone, for up to three pairs of endings. The values are those of the pair with the highest work of separation less the cost of its two cuts, which is the potential's less what the bare slabs gain in DFT. Band edges are those of the unstrained bulk crystals in HSE06, plus any spin–orbit shift from r²SCAN in VASP, lined up by the atoms' potentials in each slab's middle, and followed to the interface along any field there.", "check_against_measurements": {"summary": "The valence offsets were compared with published measurements on 103 pairs, whatever face was measured, and the conduction offsets on 40, many of them derived from measured gaps. They were 0.91 and 0.93 eV off (root mean square). Half of the valence offsets were within 0.38 eV, but 19 missed by over 1 eV, and the worst by 3.9 eV. Sorted afterwards, those with a face that is said to be made neutral by a partly filled plane, or with a warning of a field, did no better than predicting no change, and those with a gap of over 6 eV were about 1.2 eV off. The work and the dipole are unchecked. About a fifth of the library was added after this comparison: most of its magnets, ordered alloys and semimetals, every crystal of over 24 atoms, and those with Pr, Nd or a noble gas.", "properties": {"valence offset": {"bar": "missed, with a mean error in a change of 0.92 eV, against a bar of 0.35 and 1.76 for predicting no change", "least_change_taken_as_resolved": "0.95 eV"}, "conduction offset": {"bar": "missed, with a mean error in a change of 0.70 eV, against a bar of 0.35 and 1.42 for predicting no change", "least_change_taken_as_resolved": "0.95 eV"}}}, "known_limit": "Our DFT code often warns that a k-mesh, which is shifted off Γ, lacks the crystal's symmetry. For 107 bulk crystals with that warning, the HSE06 gaps were within 0.1 eV of VASP's. Its effect on the slabs is untested.", "warnings": ["Nothing tests how far the two crystals would react in time, or whether this interface could be grown. Other faces, endings or oxygen contents can give very different values."], "caution": "Some of these results are doubtful; see the notes after them.", "substrate": {"formula": "MoSe2", "space_group": "P6_3/mmc", "lattice_lengths_A": [3.31, 3.31, 13.126], "face": "(0001)", "cells_in_the_ending": 1, "outer_planes_before_relaxing": "Se, Mo at 1.7 Å", "on_the_relaxed_bare_face": "each element's outermost atom lies at a depth of 0.0 Å for Se and 1.7 Å for Mo", "hse06_gap_eV": 1.4, "r2scan_rvv10_gap_without_spin_orbit_coupling_eV": 1.0, "spin_orbit_coupling_included": true, "bare_ionisation_energy_eV": 5.4, "bare_electron_affinity_eV": 4.0}, "film": {"formula": "CaPtF6", "space_group": "R-3", "lattice_lengths_A": [5.068, 5.068, 14.946], "face": "(01-12)", "cells_in_the_ending": 1, "outer_planes_before_relaxing": "F, F₂ at 1.1 Å, CaPt at 1.7 Å, F₂ at 2.4 Å", "on_the_relaxed_bare_face": "each element's outermost atom lies at a depth of 0.0 Å for F, 1.3 Å for Pt and 1.4 Å for Ca", "note": "The lattice lengths are the unstrained crystal's, and the bare levels the strained film's.", "hse06_gap_eV": 4.65, "r2scan_rvv10_gap_without_spin_orbit_coupling_eV": 3.16, "spin_orbit_coupling_included": true, "bare_ionisation_energy_eV": 8.94, "bare_electron_affinity_eV": 4.29}, "fit": "2 cells of CaPtF₆(01-12) on 6 of MoSe₂(0001), with [01-1-1] along [1-100], in 56.9 Å² and 152 atoms; the film is strained by −0.8% and −2.0% in the plane and +1.4% along its normal", "values": {"valence_offset_eV": -3.3, "conduction_offset_eV": -0.05, "work_of_separation_J_per_m2": 0.27, "shortest_distance_across_A": 3.0, "interface_dipole_eV": 0.24, "alignment": "between types I and II, as the two conduction edges are nearly level"}, "standard_errors": {}, "definitions": {"valence_offset_eV": "The film's valence edge less the substrate's.", "conduction_offset_eV": "The film's conduction edge less the substrate's.", "work_of_separation_J_per_m2": "The energy to part the interface into two relaxed slabs, with the film still strained.", "shortest_distance_across_A": "The shortest distance between an atom of the substrate and one of the film.", "interface_dipole_eV": "How far joining raises the film's levels against the substrate's, from where a common vacuum level puts them."}, "search": ["the learned potential PET-MAD, with D3's dispersion, relaxed 32 placings, and has a work of separation of 0.50 J/m² for this one", "MoSe₂ ends, before relaxing and in one cell of its face, in Se, Mo at 1.7 Å", "CaPtF₆ ends, before relaxing and in one cell of its face, in F, F₂ at 1.1 Å, CaPt at 1.7 Å, F₂ at 2.4 Å"], "other_endings": [], "bonding": "shortest distance across 3.00 Å (F–Se, the film's atom first); contacts within 1.17 times their covalent radii and 0.7 Å of both atoms' shortest: none", "structure": {"cell_A": [[0.0, 5.733, 0.0], [-9.93, 0.0, 0.0], [0.0, 0.0, 57.6]], "symbols": "Se Mo Se Se Mo Se Se Mo Se Se Mo Se Se Mo Se Se Mo Se Se Mo Se Se Mo Se Se Mo Se Se Mo Se Se Mo Se Se Mo Se Se Mo Se Se Mo Se Se Mo Se Se Mo Se Se Mo Se Se Mo Se Se Mo Se Se Mo Se Se Mo Se Se Mo Se Se Mo Se Se Mo Se F F F Ca Pt F F F F F F Ca Pt F F F F F F Ca Pt F F F F F F Ca Pt F F F F F F Ca Pt F F F F F F Ca Pt F F F F F F Ca Pt F F F F F F Ca Pt F F F F F F Ca Pt F F F F F F Ca Pt F F F", "substrate_atoms": 72, "positions_from_the_learned_potential_A": [[-4.96, 0.96, 6.84], [-6.62, 1.91, 8.49], [-4.96, 0.95, 10.14], [-6.62, 1.91, 13.43], [-4.96, 0.96, 15.09], [-6.62, 1.91, 16.75], [-4.96, 0.96, 19.99], [-6.62, 1.91, 21.65], [-4.96, 0.96, 23.31], [-6.62, 1.92, 26.56], [-4.97, 0.97, 28.21], [-6.62, 1.92, 29.86], [-6.62, 3.82, 6.84], [-8.27, 4.78, 8.49], [-6.62, 3.82, 10.14], [-8.27, 4.78, 13.43], [-6.62, 3.82, 15.09], [-8.27, 4.78, 16.75], [-6.62, 3.82, 19.99], [-8.27, 4.78, 21.65], [-6.62, 3.82, 23.31], [-8.27, 4.79, 26.55], [-6.62, 3.83, 28.21], [-8.29, 4.78, 29.85], [-1.65, 0.96, 6.84], [-3.31, 1.91, 8.49], [-1.65, 0.95, 10.14], [-3.31, 1.91, 13.43], [-1.66, 0.96, 15.09], [-3.31, 1.91, 16.75], [-1.66, 0.96, 19.99], [-3.31, 1.91, 21.65], [-1.66, 0.96, 23.31], [-3.31, 1.92, 26.56], [-1.65, 0.96, 28.2], [-3.3, 1.91, 29.85], [-3.31, 3.82, 6.84], [-4.96, 4.78, 8.49], [-3.31, 3.82, 10.14], [-4.96, 4.78, 13.43], [-3.31, 3.82, 15.09], [-4.96, 4.78, 16.75], [-3.31, 3.82, 19.99], [-4.96, 4.78, 21.65], [-3.31, 3.82, 23.31], [-4.97, 4.79, 26.56], [-3.31, 3.83, 28.21], [-4.97, 4.79, 29.87], [-8.27, 0.96, 6.84], [-9.93, 1.91, 8.49], [-8.27, 0.95, 10.14], [0.0, 1.91, 13.43], [-8.27, 0.96, 15.09], [0.0, 1.91, 16.75], [-8.27, 0.96, 19.99], [0.0, 1.91, 21.65], [-8.27, 0.96, 23.31], [-9.93, 1.92, 26.55], [-8.28, 0.97, 28.21], [-0.0, 1.93, 29.85], [-9.93, 3.82, 6.84], [-1.65, 4.78, 8.49], [-9.93, 3.82, 10.14], [-1.66, 4.78, 13.43], [0.0, 3.82, 15.09], [-1.66, 4.78, 16.75], [0.0, 3.82, 19.99], [-1.66, 4.78, 21.65], [0.0, 3.82, 23.31], [-1.66, 4.79, 26.55], [-0.01, 3.83, 28.19], [-1.66, 4.78, 29.86], [-7.4, 4.26, 50.76], [-5.0, 4.77, 49.72], [-5.91, 2.13, 49.77], [-4.14, 0.93, 48.97], [-6.57, 3.83, 49.1], [-7.23, 5.54, 48.44], [-8.15, 2.88, 48.5], [-5.75, 3.38, 47.36], [-4.83, 0.57, 46.92], [-7.38, 1.18, 45.9], [-8.28, 4.26, 45.85], [-6.45, 3.11, 45.22], [-3.97, 0.24, 45.22], [-4.62, 1.96, 44.59], [-5.5, 5.02, 44.52], [-8.15, 5.64, 43.47], [-7.24, 2.78, 43.12], [-4.91, 3.4, 42.07], [-5.8, 0.73, 42.01], [-3.97, 5.31, 41.38], [-6.45, 2.45, 41.38], [-7.1, 4.16, 40.75], [-7.99, 1.5, 40.69], [-5.66, 2.11, 39.63], [-4.75, 4.99, 39.29], [-7.39, 5.6, 38.24], [-8.28, 2.93, 38.17], [-6.47, 1.79, 37.51], [-3.97, 4.66, 37.57], [-4.62, 0.65, 36.95], [-5.6, 3.79, 36.98], [-8.09, 4.09, 35.89], [-7.42, 0.7, 34.92], [-5.15, 2.36, 34.94], [-5.13, 5.35, 34.02], [-3.54, 3.65, 33.83], [-6.08, 1.28, 33.62], [-7.06, 2.91, 33.15], [-7.08, 0.14, 32.37], [-4.69, 1.98, 32.43], [-2.44, 4.26, 50.76], [-0.03, 4.77, 49.72], [-0.94, 2.13, 49.77], [-9.11, 0.93, 48.97], [-1.61, 3.83, 49.1], [-2.26, 5.54, 48.44], [-3.18, 2.88, 48.5], [-0.78, 3.38, 47.36], [-9.79, 0.57, 46.92], [-2.41, 1.18, 45.9], [-3.31, 4.26, 45.85], [-1.49, 3.11, 45.22], [-8.93, 0.24, 45.22], [-9.58, 1.96, 44.59], [-0.54, 5.02, 44.52], [-3.18, 5.64, 43.47], [-2.27, 2.78, 43.12], [-9.88, 3.4, 42.07], [-0.84, 0.73, 42.01], [-8.93, 5.31, 41.38], [-1.48, 2.45, 41.38], [-2.14, 4.16, 40.75], [-3.02, 1.5, 40.69], [-0.7, 2.11, 39.63], [-9.72, 4.99, 39.29], [-2.43, 5.6, 38.24], [-3.32, 2.93, 38.17], [-1.51, 1.78, 37.54], [-8.93, 4.64, 37.57], [-9.56, 0.66, 36.98], [-0.58, 3.71, 36.92], [-3.11, 4.36, 35.85], [-2.24, 1.89, 35.01], [-9.68, 2.41, 34.04], [-0.48, 5.39, 34.7], [-8.51, 4.54, 33.78], [-1.14, 1.11, 33.59], [-1.87, 2.59, 32.51], [-2.53, 5.57, 33.06], [-9.89, 0.23, 32.3]], "relaxed_positions_A": [[-4.96, 0.96, 6.84], [-6.62, 1.91, 8.49], [-4.96, 0.95, 10.14], [-6.62, 1.91, 13.43], [-4.96, 0.96, 15.09], [-6.62, 1.91, 16.75], [-4.96, 0.96, 19.99], [-6.62, 1.91, 21.65], [-4.96, 0.96, 23.31], [-6.62, 1.92, 26.55], [-4.97, 0.97, 28.2], [-6.62, 1.92, 29.86], [-6.62, 3.82, 6.84], [-8.27, 4.78, 8.49], [-6.62, 3.82, 10.14], [-8.27, 4.78, 13.43], [-6.62, 3.82, 15.09], [-8.27, 4.78, 16.75], [-6.62, 3.82, 19.99], [-8.27, 4.78, 21.65], [-6.62, 3.82, 23.31], [-8.27, 4.79, 26.54], [-6.62, 3.83, 28.2], [-8.28, 4.78, 29.85], [-1.65, 0.96, 6.84], [-3.31, 1.91, 8.49], [-1.65, 0.95, 10.14], [-3.31, 1.91, 13.43], [-1.66, 0.96, 15.09], [-3.31, 1.91, 16.75], [-1.66, 0.96, 19.99], [-3.31, 1.91, 21.65], [-1.66, 0.96, 23.31], [-3.31, 1.92, 26.54], [-1.65, 0.97, 28.19], [-3.3, 1.92, 29.84], [-3.31, 3.82, 6.84], [-4.96, 4.78, 8.49], [-3.31, 3.82, 10.14], [-4.96, 4.78, 13.43], [-3.31, 3.82, 15.09], [-4.96, 4.78, 16.75], [-3.31, 3.82, 19.99], [-4.96, 4.78, 21.65], [-3.31, 3.82, 23.31], [-4.97, 4.79, 26.54], [-3.31, 3.83, 28.19], [-4.96, 4.79, 29.86], [-8.27, 0.96, 6.84], [-9.93, 1.91, 8.49], [-8.27, 0.95, 10.14], [0.0, 1.91, 13.43], [-8.27, 0.96, 15.09], [0.0, 1.91, 16.75], [-8.27, 0.96, 19.99], [0.0, 1.91, 21.65], [-8.27, 0.96, 23.31], [-9.92, 1.92, 26.53], [-8.27, 0.97, 28.2], [0.0, 1.94, 29.84], [-9.93, 3.82, 6.84], [-1.65, 4.78, 8.49], [-9.93, 3.82, 10.14], [-1.66, 4.78, 13.43], [0.0, 3.82, 15.09], [-1.66, 4.78, 16.75], [0.0, 3.82, 19.99], [-1.66, 4.78, 21.65], [0.0, 3.82, 23.31], [-1.66, 4.79, 26.53], [-0.0, 3.84, 28.18], [-1.66, 4.79, 29.84], [-7.42, 4.25, 50.68], [-5.01, 4.76, 49.64], [-5.92, 2.11, 49.69], [-4.16, 0.92, 48.89], [-6.59, 3.82, 49.02], [-7.24, 5.53, 48.36], [-8.17, 2.87, 48.42], [-5.76, 3.37, 47.28], [-4.84, 0.56, 46.84], [-7.39, 1.17, 45.81], [-8.29, 4.25, 45.77], [-6.47, 3.1, 45.13], [-3.98, 0.23, 45.13], [-4.64, 1.95, 44.5], [-5.52, 5.01, 44.44], [-8.16, 5.63, 43.39], [-7.25, 2.77, 43.04], [-4.93, 3.39, 41.99], [-5.82, 0.72, 41.92], [-3.99, 5.3, 41.29], [-6.47, 2.44, 41.29], [-7.12, 4.15, 40.67], [-8.0, 1.49, 40.6], [-5.68, 2.1, 39.55], [-4.77, 4.98, 39.2], [-7.41, 5.59, 38.15], [-8.3, 2.92, 38.09], [-6.51, 1.77, 37.35], [-3.99, 4.65, 37.49], [-4.62, 0.65, 36.91], [-5.63, 3.8, 36.95], [-8.11, 4.14, 35.79], [-7.3, 0.88, 35.21], [-5.0, 2.36, 34.98], [-5.15, 5.34, 34.16], [-3.6, 3.67, 33.72], [-6.05, 1.28, 33.77], [-6.95, 2.94, 33.31], [-7.17, 0.18, 32.62], [-4.7, 1.85, 32.49], [-2.45, 4.25, 50.68], [-0.05, 4.76, 49.64], [-0.96, 2.11, 49.69], [-9.13, 0.92, 48.89], [-1.63, 3.82, 49.02], [-2.28, 5.53, 48.36], [-3.2, 2.87, 48.42], [-0.8, 3.37, 47.28], [-9.81, 0.56, 46.84], [-2.43, 1.17, 45.81], [-3.33, 4.25, 45.77], [-1.5, 3.1, 45.13], [-8.95, 0.23, 45.13], [-9.6, 1.95, 44.5], [-0.56, 5.01, 44.44], [-3.2, 5.63, 43.39], [-2.29, 2.77, 43.04], [-9.89, 3.39, 41.99], [-0.85, 0.72, 41.92], [-8.95, 5.3, 41.29], [-1.5, 2.44, 41.29], [-2.15, 4.15, 40.67], [-3.04, 1.49, 40.6], [-0.71, 2.1, 39.55], [-9.74, 4.98, 39.2], [-2.44, 5.59, 38.15], [-3.33, 2.92, 38.09], [-1.54, 1.77, 37.43], [-8.94, 4.63, 37.48], [-9.58, 0.66, 36.93], [-0.59, 3.7, 36.86], [-3.11, 4.36, 35.79], [-2.22, 1.88, 35.09], [-9.62, 2.32, 34.1], [-0.48, 5.33, 34.69], [-8.62, 4.41, 33.62], [-1.13, 1.09, 33.65], [-1.83, 2.61, 32.63], [-2.56, 5.62, 33.13], [-9.93, 0.23, 32.33]], "largest_force_eV_per_A": 0.079}, "notes_on_the_results": {"warnings": ["The slab of CaPtF₆ carries a field, by which its levels are put 0.15 eV lower at the interface than in its middle. The values are less sure for that.", "The joined cell has rearranged, moving an atom of F in CaPtF₆ by 1.6 Å, and another search could end elsewhere.", "Alone, the slab of CaPtF₆ has rearranged, moving an atom of F by 1.6 Å. Its bare levels are that slab's, and the work is measured against it."]}, "run_times": ["structure search with the learned potential PET-MAD and D3 (152 atoms): 395 s on 16 vCPUs (AMD EPYC).", "r²SCAN+rVV10 potentials and edges of a bulk crystal in our DFT code, 2 runs (6 to 8 atoms): 5 to 10 s each on 16 vCPUs (AMD EPYC, Intel Xeon).", "HSE06 band edges of a bulk crystal in our DFT code, 2 runs (6 to 8 atoms): 7 to 9 s each on 16 vCPUs (AMD EPYC).", "r²SCAN+rVV10 relaxation of a slab in our DFT code, 3 runs (72 to 152 atoms): 81 to 722 s each on 16 vCPUs (AMD EPYC, Intel Xeon).", "r²SCAN+rVV10 single point of a slab in our DFT code, 3 runs (72 to 152 atoms): 25 to 147 s each on 16 vCPUs (AMD EPYC)."]}